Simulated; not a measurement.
{"film": "amorphous In–Ge oxide (In:Ge = 5:1)", "defect": "an oxygen vacancy", "series": "Oxygen vacancies in amorphous In–Ge oxide (In:Ge = 5:1), from site to site", "method": "Plane-wave PAW DFT in our DFT code, at the one k-point (¼, ¼, ¼) and at the film's own fixed lattice. r²SCAN found the structures, with the middle of a smooth cutoff at 330 eV in the searches and then at 540 eV. HSE06, DD-PBE0 and HISS are single points at those structures, at 510 eV. DD-PBE0 has 1/ε∞ = 0.26 of exact exchange, by the film's calculated ε∞, and HISS is a double range-separated hybrid. An even number of electrons was relaxed without spin, and then tested for a lower magnetic state in r²SCAN, but in the hybrids only at saddles with a narrow gap. \"HSE06, relaxed\" is no single point, but has each structure converged again in HSE06. At each charge DFT relaxed starting structures about the site, and for a full shell that stayed there a learned potential proposed more. The lowest form at the site was taken, which needn't be the lowest in the cell. Where hops were searched, it then settled, step by step, into any lower minimum that it reaches with its electrons kept, either over less than 0.2 eV or, if that minimum is no hop away, by a way no higher than its lowest hop. Values are for the settled form unless they say otherwise. A vacancy lies at that O site of the perfect film which is left over when all O are matched to those by the least movement, so it can move while trapped electrons stay on some of the same metals. An ionised one often settles at another site, and its main level then includes that move. Annealing, which wasn't done, would let an ionised one find lower sites and the glass close up further about it, and so raise its levels. Where no other start held two electrons, some moved metals or an O by 1 to 3 Å to make room for them, and how fast such a form arises is unknown. A hop moves an O or H by over 1.5 Å to another site, or changes what an H is bonded to. It keeps any trapped electrons at every minimum and saddle on its way, and in r²SCAN has a barrier back of at least 0.15 eV. Its barrier is r²SCAN's highest saddle over the start, with no zero-point energy or correction for images. Where it has several, those within 0.1 eV of that one were tested too, and some lower ones, as where its prefactor is large. Its rate adds the waiting time over any of them that lengthens the wait by a quarter or more in some method. An untested one may still be the slowest. A rate is along that one way, and counts no time in any minimum but the start. A hop's end may fall further. A single hop may be undone, so these aren't the activation energies of diffusion. Climbing-image nudged elastic bands (NEBs) ran towards the likeliest neighbouring minima. A saddle was sought at each hump, and any that converged was relaxed down both sides, until saddles, or NEBs with no hump, joined the two ends, or a few rounds had run. The lowest hops found are given, with each sort of end in turn. Rates are from harmonic transition-state theory with quantum modes and no thermal expansion, times Skodje and Truhlar's tunnelling factor for a parabolic barrier. A prefactor is one saddle's rate divided by exp(−barrier/kT), so it includes the zero-point energy, which the barrier leaves out. Every method's rate has r²SCAN's prefactor, in which any other mode within 15 cm⁻¹ of zero counts as 15. The modes are the whole cell's, at the lower cutoff. Structures and charges are r²SCAN's. A metal counts as bonded to O and to H within 2.65 and 2.45 Å for In and 2.35 and 2.1 Å for Ge. A bond to O is broken or made if it passes that by 0.15 Å on both sides. Coordinates are in Å from the O, the vacant site, the H or the middle of two H.", "film's_making": "The film is modelled by 6 cubic and periodic cells of 155 atoms, with no surface and no hydrogen of their own. They're fully oxidised (In at +3, Ge at +4), so no cation dopes them, and they have no carriers. A learned potential cooled each from a melt, at 30 K/ps from 1,900 to 700 K, at no pressure. Its cations began mixed at random, and cells so small can't show whether they would separate. 1 more of this film's cells was dropped for beginning to crystallise. r²SCAN relaxed the cells to zero pressure, though a cube keeps a shear stress, mostly of 1 to 2 GPa, and aged them: it put a vacancy (neutral, and +2) or a proton at each O, or a hydride beside each metal atom, relaxed, undid that and relaxed again, and kept forms that were over 0.04 eV lower with no O–O or metal–metal bond. A wider search can still find lower ones. A sputtered or ALD film isn't made so, and its structure may differ.", "known_errors": "A random sample of defects was repeated, across some tens of amorphous oxides of In or Sn with various other cations. At the same structures, 55 r²SCAN barriers differed in VASP by 0.04 eV (root mean square; 5% of their mean). Against the RPA at the same structures, 227 barriers differed by 14% of their mean in r²SCAN, 8% in HSE06, 7% in DD-PBE0 and 18% in HISS (root mean squares). On average r²SCAN's were 7% lower, and HISS's 7% higher. The following tests are of the same methods in amorphous In–Ga–Zn oxides, and not in this film. At 34 sites r²SCAN's search was repeated with twice the effort and another seed. Of their 50 lowest barriers, 37 stayed within 0.05 eV. The rest moved by a median of 24%, and three several-fold, mostly as the defect began in another form. At the full cutoff and with opposite finite differences, 12 hops' r²SCAN prefactors moved by 0.08 of a decade (root mean square; 20%), but the harmonic approximation itself wasn't tested. Converged again in cells eight times as large, in r²SCAN at the lower cutoff, 61 barriers moved by 0.10 eV (root mean square; 12% of their mean), and most where the defect rearranges the film widely. Nine more had saddles whose filled level lay over r²SCAN's conduction edge or within 0.3 eV of it, and at least four of those ionised. Even with their electrons kept at the defect, the nine fell by 25% on average (17% in HSE06 at those structures), and two by over 75%. ", "lab_check": "Nothing that this method gives for defects in this film has been checked against measurements. Against six measured amorphous oxides with Sn or Mg, HSE06's gaps were on average 31% too narrow, and HISS's and DD-PBE0's 12 and 15% off (root mean squares). What follows is of the same method in oxides of In, Ga and Zn alone. We found no measured barrier or rate that is known to be this defect's, so these values are unchecked. Models of films' anneals and transistors' drift that were built on like calculations have missed their tests against measurements.", "cell": {"atoms": "In50 Ge10 O95", "side_Å": 12.72, "film's_density_g/cm³": 6.45}, "site": "cell 2, site 104 (In4), an O that was chosen at random, apart from its cell's others", "charges": [{"charge": "+2", "start": {"vacant_O_site_in_the_perfect_film": {"its_metals_(and_how_many_O_each_has)": "In at 2.09 Å (5 O), In at 2.13 Å (6 O), In at 2.21 Å (6 O), In at 2.49 Å (5 O)", "Bader_charge_e": -1.3, "electron's_potential_energy_over_the_mean_at_O_eV": 0.33}}, "search": "20 relaxations at neighbouring places, 47 NEBs and 54 saddles", "hops": [{"hop": "the vacancy moves", "saddles_on_the_way": 2, "film's_change": {"furthest_move": "O by 1.89 Å", "move_over_0.5_Å": "7 O, 4 In and 1 Ge", "bonds_broken": "10 In–O", "bonds_made": "10 In–O"}, "saddle": {"its_unstable_mode_moves_most": "O", "moving_O's_metals": "In at 2.01 Å (5 O), In at 2.05 Å (5 O)", "atoms_within_3.5_Å_of_the_moving_O_xyz": "O 0.00 0.00 0.00; In -0.46 1.90 -0.46; In -0.46 -1.89 0.64; O -2.62 0.96 -0.71; O 0.14 -1.56 2.62; In -2.48 -0.97 -1.50; O 0.35 1.92 -2.39; O -2.57 -1.68 0.68; O 1.67 2.70 -0.02; In 0.65 0.02 -3.12; In -3.04 0.26 1.32; O 3.04 -1.30 -0.40; O 1.00 -3.20 -0.01; O -1.31 -2.82 -1.28; O 1.15 -1.91 -2.56; Ge 2.08 -2.52 -1.20", "imaginary_wavenumber_cm⁻¹": 106}, "end": {"metals_about_the_emptied_site": "In4"}, "end_over_the_start_eV": {"r²SCAN": -0.72, "HSE06": -0.62, "DD-PBE0": -0.6, "HISS": -0.46, "HSE06, relaxed": -0.61}, "barrier_eV": {"r²SCAN": 0.36, "HSE06": 0.41, "DD-PBE0": 0.43, "HISS": 0.53, "HSE06, relaxed": 0.42}, "barrier's_range_across_methods": {"eV": 0.17, "percent_of_their_mean": 40}, "zero-point_change_eV": -0.04, "other_saddles_that_slow_it": [{"over_r²SCAN's_highest_eV": {"r²SCAN": 0.0, "HSE06": 0.07, "DD-PBE0": 0.07, "HISS": 0.13}, "imaginary_wavenumber_cm⁻¹": 111, "zero-point_change_eV": -0.05, "prefactor_THz": {"100 °C": 17.0, "250 °C": 14.0, "400 °C": 13.0}}], "rates": {"100 °C": {"prefactor_THz": 42.0, "log10_of_the_rate_per_second": {"r²SCAN": 8.3, "HSE06": 6.8, "DD-PBE0": 6.5, "HISS": 4.3, "HSE06, relaxed": 6.6}, "range_in_decades": 4.0}, "250 °C": {"prefactor_THz": 38.0, "log10_of_the_rate_per_second": {"r²SCAN": 9.6, "HSE06": 8.5, "DD-PBE0": 8.4, "HISS": 6.8, "HSE06, relaxed": 8.4}, "range_in_decades": 2.8}, "400 °C": {"prefactor_THz": 36.0, "log10_of_the_rate_per_second": {"r²SCAN": 10.3, "HSE06": 9.5, "DD-PBE0": 9.4, "HISS": 8.2, "HSE06, relaxed": 9.4}, "range_in_decades": 2.2}}, "notes": ["Its rates count the other saddle given too, while the barrier and the prefactor beside them are those of r²SCAN's highest alone. A height over it is from single points at both saddles, as the search left them, with spin tested only at a narrow gap. Relaxed HSE06 takes HSE06's."]}, {"hop": "the vacancy moves", "saddles_on_the_way": 3, "film's_change": {"furthest_move": "O by 2.21 Å", "move_over_0.5_Å": "8 O, 1 Ge and 1 In", "bonds_broken": "6 In–O and 1 Ge–O", "bonds_made": "5 In–O and 1 Ge–O"}, "saddle": {"its_unstable_mode_moves_most": "O", "moving_O's_metals": "In at 1.98 Å (4 O), In at 2.00 Å (5 O)", "atoms_within_3.5_Å_of_the_moving_O_xyz": "O 0.00 0.00 0.00; In -0.65 1.43 1.21; In -0.68 -0.48 -1.82; Ge 0.72 -2.32 1.36; O 1.75 -1.03 1.98; O -0.12 -2.87 -0.10; O -2.71 1.24 0.89; O 0.79 1.36 2.69; O 2.81 1.38 -0.09; O 0.67 -1.84 -2.62; O -2.82 -0.29 -1.74; O -0.42 1.17 -3.16", "imaginary_wavenumber_cm⁻¹": 46}, "end": {"metals_about_the_emptied_site": "In2Ge"}, "end_over_the_start_eV": {"r²SCAN": -0.76, "HSE06": -0.53, "DD-PBE0": -0.5, "HISS": -0.2, "HSE06, relaxed": -0.53}, "barrier_eV": {"r²SCAN": 0.58, "HSE06": 0.72, "DD-PBE0": 0.75, "HISS": 0.97}, "barrier's_range_across_methods": {"eV": 0.38, "percent_of_their_mean": 51}, "zero-point_change_eV": -0.06, "other_saddles_that_slow_it": [{"over_r²SCAN's_highest_eV": {"r²SCAN": -0.03, "HSE06": 0.0, "DD-PBE0": 0.0, "HISS": 0.04}, "imaginary_wavenumber_cm⁻¹": 90, "zero-point_change_eV": -0.08, "prefactor_THz": {"100 °C": 210.0, "250 °C": 160.0, "400 °C": 140.0}}], "rates": {"100 °C": {"prefactor_THz": 110.0, "log10_of_the_rate_per_second": {"r²SCAN": 6.1, "HSE06": 4.1, "DD-PBE0": 3.8, "HISS": 0.5}, "range_in_decades": 5.5}, "250 °C": {"prefactor_THz": 91.0, "log10_of_the_rate_per_second": {"r²SCAN": 8.2, "HSE06": 6.8, "DD-PBE0": 6.6, "HISS": 4.3}, "range_in_decades": 4.0}, "400 °C": {"prefactor_THz": 83.0, "log10_of_the_rate_per_second": {"r²SCAN": 9.4, "HSE06": 8.3, "DD-PBE0": 8.1, "HISS": 6.3}, "range_in_decades": 3.1}}, "notes": ["At the saddle, relaxing in HSE06 led to another structure, with a move of 0.9 Å, so that has no value.", "Its rates count the other saddle given too, while the barrier and the prefactor beside them are those of r²SCAN's highest alone. A height over it is from single points at both saddles, as the search left them, with spin tested only at a narrow gap."]}, {"hop": "the vacancy moves", "saddles_on_the_way": 2, "film's_change": {"furthest_move": "O by 2.21 Å", "move_over_0.5_Å": "5 O, 3 In and 2 Ge", "bonds_broken": "10 In–O", "bonds_made": "10 In–O"}, "saddle": {"its_unstable_mode_moves_most": "O", "moving_O's_metals": "Ge at 1.74 Å (4 O), In at 2.02 Å (5 O)", "atoms_within_3.5_Å_of_the_moving_O_xyz": "O 0.00 0.00 0.00; Ge 1.20 1.25 0.20; In -0.43 -1.86 0.67; O 0.33 2.37 -0.90; O 2.77 0.62 -0.20; O -2.36 1.49 0.67; O 1.20 -1.81 1.95; Ge -1.28 2.66 -0.20; O -1.45 -0.69 2.57; O 1.37 2.26 1.62; O -2.39 -2.23 0.18; In 0.57 -0.20 3.28; Ge -2.60 0.61 2.22", "imaginary_wavenumber_cm⁻¹": 81}, "end": {"metals_about_the_emptied_site": "In2Ge"}, "end_over_the_start_eV": {"r²SCAN": -0.35, "HSE06": -0.29, "DD-PBE0": -0.27, "HISS": -0.12, "HSE06, relaxed": -0.29}, "barrier_eV": {"r²SCAN": 0.64, "HSE06": 0.73, "DD-PBE0": 0.76, "HISS": 0.94, "HSE06, relaxed": 0.74}, "barrier's_range_across_methods": {"eV": 0.3, "percent_of_their_mean": 39}, "zero-point_change_eV": -0.06, "rates": {"100 °C": {"prefactor_THz": 84.0, "log10_of_the_rate_per_second": {"r²SCAN": 5.3, "HSE06": 4.0, "DD-PBE0": 3.7, "HISS": 1.3, "HSE06, relaxed": 3.9}, "range_in_decades": 4.0}, "250 °C": {"prefactor_THz": 69.0, "log10_of_the_rate_per_second": {"r²SCAN": 7.7, "HSE06": 6.8, "DD-PBE0": 6.6, "HISS": 4.8, "HSE06, relaxed": 6.7}, "range_in_decades": 2.8}, "400 °C": {"prefactor_THz": 64.0, "log10_of_the_rate_per_second": {"r²SCAN": 9.0, "HSE06": 8.3, "DD-PBE0": 8.2, "HISS": 6.8, "HSE06, relaxed": 8.3}, "range_in_decades": 2.2}}}]}, {"charge": "0", "start": {"vacant_O_site_in_the_perfect_film": {"its_metals_(and_how_many_O_each_has)": "In at 2.09 Å (5 O), In at 2.13 Å (6 O), In at 2.21 Å (6 O), In at 2.49 Å (5 O)", "Bader_charge_e": -1.3, "electron's_potential_energy_over_the_mean_at_O_eV": 0.33}, "trapped_electrons": {"of_the_highest_filled_level": "In with 4 O has 24% (and gains 0.66 e), In with 5 O has 11% (and gains 0.32 e)", "closest_of_those_metals": "In–In at 3.66 Å, against 4.15 in the perfect film"}}, "search": "13 relaxations at neighbouring places, 10 NEBs and 11 saddles", "ionising": "It can give electrons to the conduction band. That way is lower than any hop that was found at this charge, so in r²SCAN it would probably ionise first.", "hops": [{"hop": "the vacancy moves", "saddles_on_the_way": 1, "film's_change": {"furthest_move": "O by 2.53 Å", "move_over_0.5_Å": "2 O and 1 In", "bonds_broken": "2 In–O", "bonds_made": "4 In–O"}, "saddle": {"its_unstable_mode_moves_most": "O", "moving_O's_metals": "In at 2.03 Å (5 O), In at 2.03 Å (5 O)", "atoms_within_3.5_Å_of_the_moving_O_xyz": "O 0.00 0.00 0.00; In 2.00 -0.05 0.34; In -1.55 -0.01 -1.32; In -2.02 -0.92 1.76; O 1.99 -2.08 -0.38; O 1.74 1.93 1.36; O -1.08 -1.96 -2.10; In 1.01 -2.13 -2.23; O -2.32 1.95 -1.28; O -0.19 1.11 3.19; O -0.95 3.14 0.98", "imaginary_wavenumber_cm⁻¹": 164}, "end": {"trapped_electrons": {"of_the_highest_filled_level": "In with 4 O has 28% (and gains 0.76 e), In with 5 O has 13% (and gains 0.37 e)", "closest_of_those_metals": "In–In at 2.99 Å, against 3.70 in the perfect film"}, "metals_about_the_emptied_site": "In3"}, "end_over_the_start_eV": {"r²SCAN": -0.63, "HSE06": -0.67, "DD-PBE0": -0.7, "HISS": -0.84, "HSE06, relaxed": -0.67}, "barrier_eV": {"r²SCAN": 1.16, "HSE06": 1.32, "DD-PBE0": 1.39, "HISS": 1.59, "HSE06, relaxed": 1.32}, "barrier's_range_across_methods": {"eV": 0.43, "percent_of_their_mean": 32}, "zero-point_change_eV": -0.03, "rates": {"100 °C": {"prefactor_THz": 31.0, "log10_of_the_rate_per_second": {"DD-PBE0": -5.2}}, "250 °C": {"prefactor_THz": 29.0, "log10_of_the_rate_per_second": {"DD-PBE0": 0.1}}, "400 °C": {"prefactor_THz": 29.0, "log10_of_the_rate_per_second": {"DD-PBE0": 3.1}}}, "notes": ["At the saddle, in r²SCAN, HSE06, HISS and relaxed HSE06, the highest filled level lies over the conduction edge or within 0.3 eV of it, so in a larger cell the band may take its electrons."]}], "notes": ["The search went on past any minimum in which its electrons stayed on the same two metals, or in the same lone pair of a Sn, Sb or Ge, and counted that as its own site.", "At the start, in r²SCAN, the highest filled level lies over the conduction edge or within 0.3 eV of it, so in a larger cell the band may take its electrons."]}], "note_on_the_runs": "A run of rough relaxations has up to four, with the time of all and the steps of the longest.", "run_times": ["rough r²SCAN relaxations of a search, in our DFT code, 10 runs (154 atoms): 210 to 1,487 s each on 4 vCPUs (AMD EPYC, Intel Xeon).", "rough r²SCAN bands, with their saddles and descents, in our DFT code, 57 runs (154 atoms): 130 to 5,853 s each on 4 vCPUs (AMD EPYC, Intel Xeon).", "r²SCAN saddle search and single point, in our DFT code, 4 runs (154 atoms): 170 to 1,016 s each on 8 vCPUs (AMD EPYC, Intel Xeon).", "single points in HSE06, DD-PBE0, HISS, with the search for lower states, in our DFT code, 8 runs (154 atoms): 36 to 140 s each on one H100.", "HSE06 saddle search and single point, in our DFT code, 4 runs (154 atoms): 28 to 71 s each on one H100.", "r²SCAN relaxation and single point, in our DFT code, 5 runs (154 atoms): 193 to 525 s each on 8 vCPUs (AMD EPYC, Intel Xeon).", "HSE06 relaxation and single point, in our DFT code, 4 runs (154 atoms): 21 to 23 s each on one H100.", "the whole cell's rough r²SCAN force constants, by finite differences, in our DFT code, 8 runs (154 atoms): 141 to 174 s each on one H100.", "single points in r²SCAN, HSE06, DD-PBE0, HISS, with the search for lower states, in our DFT code, 4 runs (154 atoms): 38 to 54 s each on one H100."]}